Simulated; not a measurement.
{"series": "Adsorption of CF3COOH on TiN(111)", "what_changes": "how the surface is ended", "about": "These values are gathered from the members' own records, and the series may have further members that aren't given here. A pair of members is compared in the methods that have both. The methods disagree on it if two put it in opposite orders, each by more than any stated margin, and it's otherwise too close to tell if one is within that margin. Signs are counted likewise. A percentage is null where the mean size is within the margin. Agreement between methods doesn't show that they're right.", "quantities": [{"quantity": "adsorption energy, in eV", "methods_and_checks": ["Plane-wave PAW DFT, with one adsorbate in a periodic slab's cell. A learned potential proposed the poses, r²SCAN+rVV10 relaxed the best, and the other functionals took its lowest structure, which they relaxed again on metals and left as it was elsewhere, so another form may be lower in them. Each value is for the lowest structure found in which the adsorbate stays whole, counted from the clean slab and the free adsorbate, and is negative for binding. A member that reacted in every start, or in effect in its lowest structure, is missing. Reactions weren't searched for and no barrier was calculated, so a member with no remark on a lower product may be only metastable too. Members can also differ in their cell, as each one's coverage shows, and unlike surfaces in their slab's thickness and in how fully they're ended."], "members": [{"member": "TiN(111), with a full layer of NH in the places of the next N", "note": "1.1 per nm²; hydrogen-bonded; its class is unchecked against measurements", "r²SCAN+rVV10": -0.69, "rev-vdW-DF2": -0.6, "vdW-DF2": -0.45}, {"member": "TiN(111), with a full layer of O in the places of the next N", "note": "1.1 per nm²; no bond to the surface; the search also met a lower product of a reaction, at -1.24 eV in r²SCAN+rVV10; its class is unchecked against measurements", "r²SCAN+rVV10": -0.45, "rev-vdW-DF2": -0.34, "vdW-DF2": -0.39}, {"member": "TiN(111), with a full layer of O in the places of the next N, and H on one O in three", "note": "1.1 per nm²; hydrogen-bonded; its class is unchecked against measurements", "r²SCAN+rVV10": -1.08, "rev-vdW-DF2": -0.96, "vdW-DF2": -0.87}], "agreement": {"margin": 0.05, "all methods": {"on_each_member's_sign": {"agree": 3, "disagree": 0}, "on_each_pair's_order": {"agree": 3, "disagree": 0}}, "rev-vdW-DF2 against r²SCAN+rVV10": {"on_each_member's_sign": {"agree": 3, "disagree": 0}, "on_each_pair's_order": {"agree": 3, "disagree": 0}, "mean_difference": 0.107, "mean_absolute_difference_as_percent_of_the_mean_size": 14.4, "mean_absolute_difference_in_changes_between_members_as_percent_of_their_mean_size": 4.8}, "vdW-DF2 against r²SCAN+rVV10": {"on_each_member's_sign": {"agree": 3, "disagree": 0}, "on_each_pair's_order": {"agree": 3, "disagree": 0}, "mean_difference": 0.17, "mean_absolute_difference_as_percent_of_the_mean_size": 23.0, "mean_absolute_difference_in_changes_between_members_as_percent_of_their_mean_size": 28.6}}}]}